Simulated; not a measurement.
{"solid": "Ni2B", "about": "A crystal that was tested as a rival to conductors in their atomic layer deposition. It may be unstable, or no solid at these temperatures. It was relaxed from a database's structure, with no shaking. No other forms were searched, so this needn't be the lowest or the usual one.", "method": "Plane-wave PAW DFT, with no Hubbard U or spin–orbit coupling. rev-vdW-DF2 made the structures, and the other functionals are single points on those. Each energy had a search for lower electronic states, and is extrapolated to no smearing. optB88-vdW is close kin to rev-vdW-DF2, so their agreement shows little, and RPBE has no dispersion, which leaves layered and molecular crystals strained or unbound. Every functional's thermal terms come from rev-vdW-DF2's harmonic phonons (by phonopy), at a fixed volume, with no electronic, magnetic or configurational entropy. Melting, sublimation and other changes of phase are ignored.", "lab_check": "This sort of solid hasn't been checked against measurements here.", "formation_in_eV_an_atom": {"from": "solid Ni and α-boron", "static_energy": {"rev-vdW-DF2": -0.286, "r²SCAN+rVV10": -0.295, "optB88-vdW": -0.238, "RPBE": -0.274}, "agreement_on_that": "The methods agree on the sign, and range over 0.06 eV an atom, or 21% of their mean.", "enthalpy_at_298_K": {"rev-vdW-DF2": -0.298, "r²SCAN+rVV10": -0.307, "optB88-vdW": -0.25, "RPBE": -0.286}, "free_energy_at_200_°C": {"rev-vdW-DF2": -0.306, "r²SCAN+rVV10": -0.315, "optB88-vdW": -0.258, "RPBE": -0.295}, "free_energy_at_300_°C": {"rev-vdW-DF2": -0.309, "r²SCAN+rVV10": -0.318, "optB88-vdW": -0.261, "RPBE": -0.297}, "free_energy_at_400_°C": {"rev-vdW-DF2": -0.311, "r²SCAN+rVV10": -0.321, "optB88-vdW": -0.264, "RPBE": -0.3}}, "in_rev-vdW-DF2": {"space_group": "I4/mcm (140)", "volume_in_Å³_an_atom": 8.7, "shortest_distances_in_Å": {"B–B": 2.127, "B–Ni": 2.125, "Ni–Ni": 2.373}, "structure": {"cell": {"a_Å": 4.098, "b_Å": 4.098, "c_Å": 4.098, "alpha": 105.63, "beta": 105.63, "gamma": 117.462}, "fractional_positions": "Ni 0.8306 0.6694 0.5000; Ni 0.3306 0.8306 0.1613; Ni 0.1694 0.3306 0.5000; Ni 0.6694 0.1694 0.8387; B 0.7500 0.7500 0.0000; B 0.2500 0.2500 0.0000"}, "phonons": {"atoms_in_the_supercell": 48, "highest_in_cm⁻¹_with_no_LO–TO_splitting": 540, "zero_point_energy_in_eV_an_atom": 0.054, "entropy_at_298_K_in_J/K_a_mole_of_formula_units": 64.9}}, "run_times": ["rev-vdW-DF2 relaxation of a crystal (6 atoms): 9 s on 16 vCPUs (AMD EPYC).", "rev-vdW-DF2 single point, with a search for lower electronic states (6 atoms): 12 s on 16 vCPUs (AMD EPYC).", "r²SCAN+rVV10 single point, with a search for lower electronic states (6 atoms): 18 s on 16 vCPUs (AMD EPYC).", "optB88-vdW single point, with a search for lower electronic states (6 atoms): 11 s on 16 vCPUs (AMD EPYC).", "RPBE single point, with a search for lower electronic states (6 atoms): 10 s on 16 vCPUs (AMD EPYC).", "rev-vdW-DF2 forces for phonopy's finite displacements, in the DFT code (48 atoms): 59 s on 16 vCPUs (AMD EPYC)."]}